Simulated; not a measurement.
{"material": "P6₃/mmc C(0001) on Pmc2₁ AlGaN₂(010) [wurtzite (10-10)]", "family": "metals on semiconductors and insulators", "design": {"substrate": "AlGaN2", "film": "C P6_3/mmc", "fit": 1}, "method": "One abrupt interface between two stoichiometric slabs in vacuum, at 0 K, with the film strained to the substrate. Indices are on the axes of each space group's standard setting. Each crystal was relaxed beforehand in r²SCAN+rVV10 in VASP. The learned potential PET-MAD ranked its faces and endings, and with D3 chose the arrangement, and but for magnetic metals and some other magnets set the film's thinning and inner displacements and each slab's far face, which DFT holds as they are. r²SCAN+rVV10 in our DFT code (PAW, 480 eV, dipole correction) relaxed up to 6 Å on each side of the interface, and the same atoms of each slab alone, for up to three pairs of endings. The values are those of the pair with the highest work of separation less the cost of its two cuts, which is the potential's less what the bare slabs gain in DFT. Band edges are those of the unstrained bulk crystals in HSE06, plus any spin–orbit shift from r²SCAN in VASP, lined up by the atoms' potentials in each slab's middle, and followed to the interface along any field there.", "check_against_measurements": {"summary": "The barriers were compared with published measurements on 249 pairs, whatever face was measured and with a pair's two barriers related by its measured gap, and were 0.45 eV off for electrons and 0.53 for holes (root mean square), with the largest misses on wide gaps. Their differences between two substrates under one metal beat predicting none, though for electrons only narrowly without the gaps of over 5 eV, but those between two metals on one substrate didn't: they were 0.44 eV off against 0.38, though 70% of those measured at 0.2 eV or more had the right sign. The works were compared with those of 62 pairs, mostly from liquid drops on ceramics or glass and then raised by 28% (the median by which the solid metals' calculated surface energies exceed their liquids' measured surface tensions), and were 0.76 J/m² too high on average, most of all on nitrides, SiC and diamond, and their differences were worse than predicting none (1.04 against 0.54 J/m²). The dipole is unchecked. Where two metals' barriers were calculated to differ by 0.65 eV or more, the measured difference was typically a third of that, so a ranking of metals is the calculation's, and may not hold in real contacts. The 25 electron barriers that were calculated at 0.6 eV or less, with 1.5 eV or more for holes, were 0.5 eV too low on average. About a fifth of the library was added after this comparison: most of its magnets, ordered alloys and semimetals, every crystal of over 24 atoms, and those with Pr, Nd or a noble gas. Eleven electron barriers with those metals, seven of them Cr's, were then 0.77 eV off, or 0.43 without Cr on BN, which was 2.2 eV too low. Three more were stopped unfinished.", "properties": {"electron barrier": {"bar": "missed, with an error in a change of substrate of 0.63 eV, against a bar of 0.40 and 1.31 for predicting no change", "least_change_taken_as_resolved": "0.65 eV"}, "hole barrier": {"bar": "missed, with an error in a change of substrate of 0.80 eV, against a bar of 0.40 and 1.71 for predicting no change", "least_change_taken_as_resolved": "0.8 eV"}}, "failed": {"a barrier's change between two metals on one substrate": "an error of 0.44 eV, against a bar of 0.40 and 0.38 for predicting no change", "work of separation": "an error in a change of 1.04 J/m², against a bar of 0.45 and 0.54 for predicting no change"}}, "known_limit": "Against measurements of liquid metals on crystals with a gap, this method's works of separation did worse than predicting no change. They are those of ideal, clean faces, and can be many times the measured ones, above all on diamond, SiC and nitrides.", "warnings": ["Under this face, AlGaN₂'s ordered cell has planes with unlike shares of Ga and Al, where a random alloy's are alike. So its bare levels and the values belong to this ordering and ending, and needn't be the alloy's.", "AlGaN₂ is a small ordered cell, which stands for a crystal whose mixed atoms are usually disordered. Its gap and band edges may differ from a random one's by a few tenths of an eV.", "Nothing tests how far the two crystals would react in time, or whether this interface could be grown. Other faces, endings or oxygen contents can give very different values."], "caution": "Some of these results are doubtful; see the notes after them.", "substrate": {"formula": "AlGaN2", "space_group": "Pmc2_1", "lattice_lengths_A": [3.141, 5.435, 5.088], "face": "(010)", "cells_in_the_ending": 1, "outer_planes_before_relaxing": "GaN, AlN at 0.9 Å, AlN at 2.7 Å", "on_the_relaxed_bare_face": "each element's outermost atom lies at a depth of 0.0 Å for N, 0.2 Å for Ga and 0.8 Å for Al", "hse06_gap_eV": 4.39, "r2scan_rvv10_gap_without_spin_orbit_coupling_eV": 3.55, "spin_orbit_coupling_included": true, "bare_ionisation_energy_eV": 6.84, "bare_electron_affinity_eV": 2.45}, "film": {"formula": "C", "space_group": "P6_3/mmc", "lattice_lengths_A": [2.456, 2.456, 6.64], "face": "(0001)", "cells_in_the_ending": 1, "outer_planes_before_relaxing": "C₂, C₂ at 3.3 Å", "note": "The lattice lengths are the unstrained crystal's, and the bare levels the strained film's.", "bare_work_function_eV": 4.36}, "fit": "12 cells of C(0001) on 4 of AlGaN₂(010), with [11-20] along [001], in 63.9 Å² and 224 atoms; the film is strained by +3.6% and −1.5% in the plane and +0.3% along its normal", "values": {"electron_barrier_eV": 2.51, "hole_barrier_eV": 1.88, "work_of_separation_J_per_m2": 0.4, "shortest_distance_across_A": 3.12, "interface_dipole_eV": -0.59}, "standard_errors": {"electron_barrier_eV": 0.25, "hole_barrier_eV": 0.25, "interface_dipole_eV": 0.25}, "definitions": {"electron_barrier_eV": "The substrate's conduction edge less the Fermi level.", "hole_barrier_eV": "The Fermi level less the substrate's valence edge.", "work_of_separation_J_per_m2": "The energy to part the interface into two relaxed slabs, with the film still strained.", "shortest_distance_across_A": "The shortest distance between an atom of the substrate and one of the film.", "interface_dipole_eV": "How far joining raises the film's levels against the substrate's, from where a common vacuum level puts them.", "standard_errors": "Rough allowances for tied endings, a field in a slab, charge in r²SCAN's bands or a semimetal's gap on the k-mesh. They aren't statistical, and leave out the method's own error."}, "search": ["the learned potential PET-MAD, with D3's dispersion, relaxed 32 placings, and has a work of separation of 0.31 J/m² for this one", "AlGaN₂ ends, before relaxing and in one cell of its face, in GaN, AlN at 0.9 Å, AlN at 2.7 Å", "C ends, before relaxing and in one cell of its face, in C₂, C₂ at 3.3 Å", "AlGaN₂'s indices are on its ordered cell's axes, and its (010) is the (10-10) face of its parent wurtzite"], "other_endings": [], "bonding": "shortest distance across 3.12 Å (C–N, the film's atom first); contacts within 1.17 times their covalent radii and 0.7 Å of both atoms' shortest: none", "structure": {"cell_A": [[0.0, 5.088, 0.0], [-12.566, 0.0, 0.0], [0.0, 0.0, 48.0]], "symbols": "Ga N Al N N Al N Ga Ga N Al N N Al N Ga Ga N Al N N Al N Ga Ga N Al N N Al N Ga Ga N Al N N Al N Ga Ga N Al N N Al N Ga Ga N Al N N Al N Ga Ga N Al N N Al N Ga Ga N Al N N Al N Ga Ga N Al N N Al N Ga Ga N Al N N Al N Ga Ga N Al N N Al N Ga Ga N Al N N Al N Ga Ga N Al N N Al N Ga Ga N Al N N Al N Ga Ga N Al N N Al N Ga C C C C C C C C C C C C C C C C C C C C C C C C C C C C C C C C C C C C C C C C C C C C C C C C C C C C C C C C C C C C C C C C C C C C C C C C C C C C C C C C C C C C C C C C C C C C C C C C", "substrate_atoms": 128, "positions_from_the_learned_potential_A": [[-9.42, 0.17, 7.55], [-9.42, 1.96, 7.34], [-7.85, 2.53, 8.1], [-7.85, 4.42, 8.21], [-7.85, 1.89, 9.94], [-7.85, 0.01, 10.03], [-9.42, 4.5, 10.85], [-9.42, 2.53, 10.87], [-9.42, 0.0, 12.71], [-9.42, 1.96, 12.74], [-7.85, 2.54, 13.61], [-7.85, 4.43, 13.65], [-7.85, 1.89, 15.38], [-7.85, 0.0, 15.42], [-9.42, 4.51, 16.29], [-9.42, 2.55, 16.32], [-9.42, 0.0, 18.15], [-9.42, 1.96, 18.18], [-7.85, 2.54, 19.05], [-7.85, 4.43, 19.08], [-7.85, 1.89, 20.81], [-7.85, 0.0, 20.85], [-9.42, 4.51, 21.72], [-9.42, 2.55, 21.75], [-9.43, 5.08, 23.58], [-9.42, 1.96, 23.62], [-7.85, 2.56, 24.44], [-7.85, 4.44, 24.51], [-7.85, 1.88, 26.26], [-7.85, 5.08, 26.34], [-9.42, 4.51, 27.11], [-9.42, 2.71, 26.92], [-6.28, 0.17, 7.55], [-6.28, 1.96, 7.34], [-4.71, 2.53, 8.1], [-4.71, 4.42, 8.21], [-4.71, 1.89, 9.94], [-4.71, 0.01, 10.03], [-6.28, 4.5, 10.85], [-6.28, 2.53, 10.87], [-6.28, 0.0, 12.71], [-6.28, 1.96, 12.74], [-4.71, 2.54, 13.61], [-4.71, 4.43, 13.65], [-4.71, 1.89, 15.38], [-4.71, 0.0, 15.42], [-6.28, 4.51, 16.29], [-6.28, 2.55, 16.32], [-6.28, 0.0, 18.15], [-6.28, 1.96, 18.18], [-4.71, 2.54, 19.05], [-4.71, 4.43, 19.08], [-4.71, 1.89, 20.81], [-4.71, 0.0, 20.85], [-6.28, 4.51, 21.72], [-6.28, 2.55, 21.75], [-6.28, 5.08, 23.58], [-6.28, 1.95, 23.61], [-4.71, 2.56, 24.43], [-4.71, 4.44, 24.51], [-4.71, 1.88, 26.26], [-4.71, 5.08, 26.34], [-6.28, 4.51, 27.11], [-6.28, 2.72, 26.91], [-3.14, 0.17, 7.55], [-3.14, 1.96, 7.34], [-1.57, 2.53, 8.1], [-1.57, 4.42, 8.21], [-1.57, 1.89, 9.94], [-1.57, 0.01, 10.03], [-3.14, 4.5, 10.85], [-3.14, 2.53, 10.87], [-3.14, 0.0, 12.71], [-3.14, 1.96, 12.74], [-1.57, 2.54, 13.61], [-1.57, 4.43, 13.65], [-1.57, 1.89, 15.38], [-1.57, 0.0, 15.42], [-3.14, 4.51, 16.29], [-3.14, 2.55, 16.32], [-3.14, 0.0, 18.15], [-3.14, 1.96, 18.18], [-1.57, 2.54, 19.05], [-1.57, 4.43, 19.08], [-1.57, 1.89, 20.81], [-1.57, 0.0, 20.85], [-3.14, 4.51, 21.72], [-3.14, 2.55, 21.75], [-3.14, 5.08, 23.59], [-3.14, 1.96, 23.61], [-1.57, 2.56, 24.44], [-1.57, 4.44, 24.51], [-1.56, 1.88, 26.27], [-1.57, 5.08, 26.35], [-3.14, 4.52, 27.11], [-3.14, 2.72, 26.91], [-0.0, 0.17, 7.55], [-12.57, 1.96, 7.34], [-10.99, 2.53, 8.1], [-10.99, 4.42, 8.21], [-11.0, 1.89, 9.94], [-11.0, 0.01, 10.03], [-0.0, 4.5, 10.85], [-0.0, 2.53, 10.87], [0.0, 0.0, 12.71], [0.0, 1.96, 12.74], [-11.0, 2.54, 13.61], [-11.0, 4.43, 13.65], [-11.0, 1.89, 15.38], [-11.0, 0.0, 15.42], [0.0, 4.51, 16.29], [0.0, 2.55, 16.32], [0.0, 0.0, 18.15], [0.0, 1.96, 18.18], [-11.0, 2.54, 19.05], [-11.0, 4.43, 19.08], [-11.0, 1.89, 20.81], [-11.0, 0.0, 20.85], [0.0, 4.51, 21.72], [0.0, 2.55, 21.75], [-0.0, 5.08, 23.59], [-12.57, 1.96, 23.61], [-11.0, 2.56, 24.44], [-10.99, 4.44, 24.51], [-10.99, 1.88, 26.26], [-10.99, 5.08, 26.34], [-12.56, 4.52, 27.11], [-12.56, 2.72, 26.91], [-2.13, 4.31, 40.66], [-3.54, 4.31, 40.66], [-2.03, 4.33, 37.12], [-2.72, 3.05, 37.12], [-2.2, 4.3, 33.63], [-3.61, 4.3, 33.63], [-2.19, 4.28, 30.19], [-2.88, 3.0, 30.18], [-4.23, 0.5, 40.66], [-5.63, 0.5, 40.66], [-4.12, 0.51, 37.12], [-4.81, 4.32, 37.12], [-4.3, 0.49, 33.63], [-5.7, 0.49, 33.64], [-4.29, 0.46, 30.18], [-4.98, 4.28, 30.18], [-2.13, 1.77, 40.66], [-3.54, 1.77, 40.66], [-2.03, 1.78, 37.12], [-2.72, 0.51, 37.12], [-2.2, 1.76, 33.64], [-3.61, 1.76, 33.63], [-2.2, 1.73, 30.18], [-2.88, 0.46, 30.19], [-4.23, 3.04, 40.66], [-5.63, 3.04, 40.66], [-4.12, 3.05, 37.12], [-4.81, 1.78, 37.12], [-4.3, 3.03, 33.63], [-5.7, 3.03, 33.64], [-4.29, 3.0, 30.16], [-4.98, 1.73, 30.16], [-6.32, 4.31, 40.66], [-7.73, 4.31, 40.66], [-6.22, 4.33, 37.12], [-6.91, 3.05, 37.12], [-6.39, 4.3, 33.64], [-7.8, 4.31, 33.63], [-6.38, 4.28, 30.19], [-7.07, 3.01, 30.17], [-8.42, 0.5, 40.66], [-9.82, 0.5, 40.66], [-8.31, 0.51, 37.12], [-9.0, 4.32, 37.12], [-8.49, 0.49, 33.63], [-9.89, 0.49, 33.63], [-8.47, 0.46, 30.18], [-9.17, 4.28, 30.18], [-6.32, 1.77, 40.66], [-7.73, 1.77, 40.66], [-6.22, 1.78, 37.12], [-6.91, 0.51, 37.12], [-6.39, 1.76, 33.63], [-7.8, 1.76, 33.63], [-6.38, 1.73, 30.16], [-7.07, 0.46, 30.18], [-8.42, 3.04, 40.66], [-9.82, 3.04, 40.66], [-8.31, 3.05, 37.12], [-9.0, 1.78, 37.12], [-8.49, 3.03, 33.63], [-9.89, 3.03, 33.63], [-8.48, 3.01, 30.16], [-9.16, 1.73, 30.15], [-10.51, 4.31, 40.66], [-11.91, 4.31, 40.66], [-10.41, 4.33, 37.12], [-11.1, 3.05, 37.12], [-10.58, 4.31, 33.63], [-11.99, 4.3, 33.64], [-10.57, 4.28, 30.17], [-11.26, 3.01, 30.15], [-0.04, 0.5, 40.66], [-1.44, 0.5, 40.66], [-12.5, 0.51, 37.12], [-0.63, 4.32, 37.12], [-0.11, 0.49, 33.64], [-1.52, 0.49, 33.64], [-0.1, 0.46, 30.18], [-0.79, 4.28, 30.18], [-10.51, 1.77, 40.66], [-11.91, 1.77, 40.66], [-10.41, 1.78, 37.12], [-11.1, 0.51, 37.12], [-10.58, 1.76, 33.63], [-11.99, 1.76, 33.63], [-10.57, 1.73, 30.15], [-11.26, 0.46, 30.17], [-0.04, 3.04, 40.66], [-1.44, 3.04, 40.66], [-12.5, 3.05, 37.12], [-0.63, 1.78, 37.12], [-0.11, 3.03, 33.63], [-1.52, 3.03, 33.63], [-0.1, 3.01, 30.16], [-0.79, 1.73, 30.17]], "relaxed_positions_A": [[-9.42, 0.17, 7.55], [-9.42, 1.96, 7.34], [-7.85, 2.53, 8.1], [-7.85, 4.42, 8.21], [-7.85, 1.89, 9.94], [-7.85, 0.01, 10.03], [-9.42, 4.5, 10.85], [-9.42, 2.53, 10.87], [-9.42, 0.0, 12.71], [-9.42, 1.96, 12.74], [-7.85, 2.54, 13.61], [-7.85, 4.43, 13.65], [-7.85, 1.89, 15.38], [-7.85, 0.0, 15.42], [-9.42, 4.51, 16.29], [-9.42, 2.55, 16.32], [-9.42, 0.0, 18.15], [-9.42, 1.96, 18.18], [-7.85, 2.54, 19.05], [-7.85, 4.43, 19.08], [-7.85, 1.89, 20.81], [-7.85, 0.0, 20.85], [-9.42, 4.51, 21.72], [-9.42, 2.55, 21.75], [-9.42, 5.07, 23.59], [-9.42, 1.95, 23.61], [-7.86, 2.55, 24.45], [-7.85, 4.43, 24.51], [-7.85, 1.85, 26.27], [-7.86, 5.05, 26.36], [-9.43, 4.48, 27.11], [-9.43, 2.68, 26.94], [-6.28, 0.17, 7.55], [-6.28, 1.96, 7.34], [-4.71, 2.53, 8.1], [-4.71, 4.42, 8.21], [-4.71, 1.89, 9.94], [-4.71, 0.01, 10.03], [-6.28, 4.5, 10.85], [-6.28, 2.53, 10.87], [-6.28, 0.0, 12.71], [-6.28, 1.96, 12.74], [-4.71, 2.54, 13.61], [-4.71, 4.43, 13.65], [-4.71, 1.89, 15.38], [-4.71, 0.0, 15.42], [-6.28, 4.51, 16.29], [-6.28, 2.55, 16.32], [-6.28, 0.0, 18.15], [-6.28, 1.96, 18.18], [-4.71, 2.54, 19.05], [-4.71, 4.43, 19.08], [-4.71, 1.89, 20.81], [-4.71, 0.0, 20.85], [-6.28, 4.51, 21.72], [-6.28, 2.55, 21.75], [-6.28, 5.08, 23.59], [-6.28, 1.96, 23.61], [-4.71, 2.55, 24.45], [-4.72, 4.43, 24.51], [-4.71, 1.86, 26.26], [-4.71, 5.05, 26.36], [-6.28, 4.48, 27.11], [-6.28, 2.68, 26.94], [-3.14, 0.17, 7.55], [-3.14, 1.96, 7.34], [-1.57, 2.53, 8.1], [-1.57, 4.42, 8.21], [-1.57, 1.89, 9.94], [-1.57, 0.01, 10.03], [-3.14, 4.5, 10.85], [-3.14, 2.53, 10.87], [-3.14, 0.0, 12.71], [-3.14, 1.96, 12.74], [-1.57, 2.54, 13.61], [-1.57, 4.43, 13.65], [-1.57, 1.89, 15.38], [-1.57, 0.0, 15.42], [-3.14, 4.51, 16.29], [-3.14, 2.55, 16.32], [-3.14, 0.0, 18.15], [-3.14, 1.96, 18.18], [-1.57, 2.54, 19.05], [-1.57, 4.43, 19.08], [-1.57, 1.89, 20.81], [-1.57, 0.0, 20.85], [-3.14, 4.51, 21.72], [-3.14, 2.55, 21.75], [-3.14, 5.07, 23.59], [-3.14, 1.95, 23.61], [-1.57, 2.55, 24.45], [-1.57, 4.43, 24.52], [-1.57, 1.86, 26.27], [-1.57, 5.06, 26.36], [-3.14, 4.48, 27.11], [-3.14, 2.68, 26.94], [-0.0, 0.17, 7.55], [-12.57, 1.96, 7.34], [-10.99, 2.53, 8.1], [-10.99, 4.42, 8.21], [-11.0, 1.89, 9.94], [-11.0, 0.01, 10.03], [-0.0, 4.5, 10.85], [-0.0, 2.53, 10.87], [0.0, 0.0, 12.71], [0.0, 1.96, 12.74], [-11.0, 2.54, 13.61], [-11.0, 4.43, 13.65], [-11.0, 1.89, 15.38], [-11.0, 0.0, 15.42], [0.0, 4.51, 16.29], [0.0, 2.55, 16.32], [0.0, 0.0, 18.15], [0.0, 1.96, 18.18], [-11.0, 2.54, 19.05], [-11.0, 4.43, 19.08], [-11.0, 1.89, 20.81], [-11.0, 0.0, 20.85], [0.0, 4.51, 21.72], [0.0, 2.55, 21.75], [-0.0, 5.08, 23.59], [-12.57, 1.96, 23.61], [-10.99, 2.55, 24.45], [-11.0, 4.43, 24.52], [-11.0, 1.86, 26.26], [-11.0, 5.06, 26.36], [-12.57, 4.48, 27.11], [-12.57, 2.68, 26.94], [-2.13, 4.29, 40.45], [-3.54, 4.29, 40.45], [-2.03, 4.3, 36.92], [-2.72, 3.03, 36.92], [-2.27, 4.29, 33.6], [-3.68, 4.29, 33.6], [-2.12, 4.29, 30.22], [-2.81, 3.02, 30.21], [-4.23, 0.48, 40.45], [-5.63, 0.48, 40.45], [-4.12, 0.49, 36.92], [-4.81, 4.3, 36.92], [-4.37, 0.47, 33.6], [-5.77, 0.48, 33.6], [-4.21, 0.48, 30.2], [-4.91, 4.3, 30.21], [-2.13, 1.75, 40.45], [-3.54, 1.75, 40.45], [-2.03, 1.76, 36.92], [-2.72, 0.49, 36.92], [-2.28, 1.75, 33.6], [-3.68, 1.75, 33.6], [-2.12, 1.74, 30.2], [-2.81, 0.47, 30.21], [-4.23, 3.02, 40.45], [-5.63, 3.02, 40.45], [-4.12, 3.03, 36.92], [-4.81, 1.76, 36.92], [-4.37, 3.02, 33.6], [-5.78, 3.02, 33.6], [-4.22, 3.02, 30.2], [-4.9, 1.75, 30.2], [-6.32, 4.29, 40.45], [-7.73, 4.29, 40.45], [-6.22, 4.3, 36.92], [-6.91, 3.03, 36.92], [-6.46, 4.3, 33.6], [-7.87, 4.29, 33.6], [-6.31, 4.29, 30.22], [-7.0, 3.02, 30.21], [-8.42, 0.48, 40.45], [-9.82, 0.48, 40.45], [-8.31, 0.49, 36.92], [-9.0, 4.3, 36.92], [-8.56, 0.48, 33.6], [-9.96, 0.48, 33.59], [-8.4, 0.48, 30.21], [-9.1, 4.29, 30.22], [-6.32, 1.75, 40.45], [-7.73, 1.75, 40.45], [-6.22, 1.76, 36.92], [-6.91, 0.49, 36.92], [-6.46, 1.75, 33.6], [-7.87, 1.75, 33.6], [-6.31, 1.75, 30.2], [-7.0, 0.47, 30.21], [-8.42, 3.02, 40.45], [-9.82, 3.02, 40.45], [-8.31, 3.03, 36.92], [-9.0, 1.76, 36.92], [-8.56, 3.02, 33.6], [-9.96, 3.02, 33.59], [-8.41, 3.02, 30.21], [-9.09, 1.75, 30.19], [-10.51, 4.29, 40.45], [-11.91, 4.29, 40.45], [-10.41, 4.3, 36.92], [-11.1, 3.03, 36.92], [-10.65, 4.29, 33.6], [-12.06, 4.29, 33.6], [-10.5, 4.29, 30.21], [-11.19, 3.02, 30.2], [-0.04, 0.48, 40.45], [-1.44, 0.48, 40.45], [-12.5, 0.49, 36.92], [-0.63, 4.3, 36.92], [-0.18, 0.48, 33.59], [-1.58, 0.48, 33.6], [-0.03, 0.48, 30.21], [-0.72, 4.3, 30.22], [-10.51, 1.75, 40.45], [-11.91, 1.75, 40.45], [-10.41, 1.76, 36.92], [-11.1, 0.49, 36.92], [-10.65, 1.75, 33.6], [-12.05, 1.75, 33.6], [-10.5, 1.74, 30.19], [-11.19, 0.47, 30.2], [-0.04, 3.02, 40.45], [-1.44, 3.02, 40.45], [-12.5, 3.03, 36.92], [-0.63, 1.76, 36.92], [-0.18, 3.02, 33.6], [-1.59, 3.02, 33.6], [-0.03, 3.02, 30.21], [-0.72, 1.75, 30.2]], "largest_force_eV_per_A": 0.219}, "notes_on_the_results": {"warnings": ["C has few states at its Fermi level, which its faces, strain or doping can therefore move, and it's calculated without spin–orbit coupling. On this k-mesh its slab shows a gap of 0.50 eV, within which that level is unsure, and the standard errors allow half of it."]}, "run_times": ["structure search with the learned potential PET-MAD and D3 (224 atoms): 1,047 s on 16 vCPUs (AMD EPYC).", "r²SCAN+rVV10 potentials and edges of a bulk crystal in our DFT code (8 atoms): 5 s on 16 vCPUs (AMD EPYC).", "HSE06 band edges of a bulk crystal in our DFT code (8 atoms): 7 s on 16 vCPUs (AMD EPYC).", "r²SCAN+rVV10 relaxation of a slab in our DFT code, 3 runs (96 to 224 atoms): 174 to 470 s each on 16 vCPUs (AMD EPYC, Intel Xeon).", "r²SCAN+rVV10 single point of a slab in our DFT code (224 atoms): 424 s on 60 vCPUs (Intel Xeon).", "r²SCAN+rVV10 single point of a slab in our DFT code, 2 runs (96 to 128 atoms): 100 to 421 s each on 16 vCPUs (Intel Xeon)."]}